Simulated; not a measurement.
{"material": "Cmc2₁ Zn₂PN₃(100) on R3m InGaZnO₄(11-20)", "family": "junctions of semiconductors and insulators", "design": {"substrate": "InGaZnO4", "film": "Zn2PN3", "fit": 1}, "method": "One abrupt interface between two stoichiometric slabs in vacuum, at 0 K, with the film strained to the substrate. Indices are on the axes of each space group's standard setting. Each crystal was relaxed beforehand in r²SCAN+rVV10 in VASP. The learned potential PET-MAD ranked its faces and endings, and with D3 chose the arrangement, and but for magnetic metals and some other magnets set the film's thinning and inner displacements and each slab's far face, which DFT holds as they are. r²SCAN+rVV10 in our DFT code (PAW, 480 eV, dipole correction) relaxed up to 6 Å on each side of the interface, and the same atoms of each slab alone, for up to three pairs of endings. The values are those of the pair with the highest work of separation less the cost of its two cuts, which is the potential's less what the bare slabs gain in DFT. Band edges are those of the unstrained bulk crystals in HSE06, plus any spin–orbit shift from r²SCAN in VASP, lined up by the atoms' potentials in each slab's middle, and followed to the interface along any field there.", "check_against_measurements": {"summary": "The valence offsets were compared with published measurements on 103 pairs, whatever face was measured, and the conduction offsets on 40, many of them derived from measured gaps. They were 0.91 and 0.93 eV off (root mean square). Half of the valence offsets were within 0.38 eV, but 19 missed by over 1 eV, and the worst by 3.9 eV. Sorted afterwards, those with a face that is said to be made neutral by a partly filled plane, or with a warning of a field, did no better than predicting no change, and those with a gap of over 6 eV were about 1.2 eV off. The work and the dipole are unchecked. About a fifth of the library was added after this comparison: most of its magnets, ordered alloys and semimetals, every crystal of over 24 atoms, and those with Pr, Nd or a noble gas.", "properties": {"valence offset": {"bar": "missed, with a mean error in a change of 0.92 eV, against a bar of 0.35 and 1.76 for predicting no change", "least_change_taken_as_resolved": "0.95 eV"}, "conduction offset": {"bar": "missed, with a mean error in a change of 0.70 eV, against a bar of 0.35 and 1.42 for predicting no change", "least_change_taken_as_resolved": "0.95 eV"}}}, "known_limit": "Our DFT code often warns that a k-mesh, which is shifted off Γ, lacks the crystal's symmetry. For 107 bulk crystals with that warning, the HSE06 gaps were within 0.1 eV of VASP's. Its effect on the slabs is untested.", "warnings": ["InGaZnO₄ is a small ordered cell, which stands for a crystal whose mixed atoms are usually disordered. Its gap and band edges may differ from a random one's by a few tenths of an eV.", "Nothing tests how far the two crystals would react in time, or whether this interface could be grown. Other faces, endings or oxygen contents can give very different values."], "substrate": {"formula": "InGaZnO4", "space_group": "R3m", "lattice_lengths_A": [3.31, 3.31, 25.721], "face": "(11-20)", "cells_in_the_ending": 1, "outer_planes_before_relaxing": "InGaZnO₄, InGaZnO₄ at 1.7 Å", "on_the_relaxed_bare_face": "each element's outermost atom lies at a depth of 0.0 Å for O, 0.3 Å for In, 0.3 Å for Ga and 0.4 Å for Zn", "hse06_gap_eV": 2.99, "r2scan_rvv10_gap_without_spin_orbit_coupling_eV": 1.71, "spin_orbit_coupling_included": true, "bare_ionisation_energy_eV": 7.15, "bare_electron_affinity_eV": 4.16}, "film": {"formula": "Zn2PN3", "space_group": "Cmc2_1", "lattice_lengths_A": [9.309, 5.438, 4.92], "face": "(100)", "cells_in_the_ending": 1, "outer_planes_before_relaxing": "Zn₂N₂, P₂N₂ at 1.5 Å, Zn₂N₂ at 3.0 Å", "on_the_relaxed_bare_face": "each element's outermost atom lies at a depth of 0.0 Å for N, 0.0 Å for Zn and 1.4 Å for P", "note": "The lattice lengths are the unstrained crystal's, and the bare levels the strained film's.", "hse06_gap_eV": 4.21, "r2scan_rvv10_gap_without_spin_orbit_coupling_eV": 3.13, "spin_orbit_coupling_included": true, "bare_ionisation_energy_eV": 5.62, "bare_electron_affinity_eV": 1.41}, "fit": "4 cells of Zn₂PN₃(100) on 2 of InGaZnO₄(11-20), with [001] along [2-201], in 98.3 Å² and 346 atoms; the film is strained by −3.7% and −4.6% in the plane and +3.4% along its normal", "values": {"valence_offset_eV": 1.36, "conduction_offset_eV": 2.58, "work_of_separation_J_per_m2": 1.16, "shortest_distance_across_A": 2.01, "interface_dipole_eV": -0.17, "alignment": "staggered (type II), with the lower conduction edge in InGaZnO₄ and the higher valence edge in Zn₂PN₃"}, "standard_errors": {}, "definitions": {"valence_offset_eV": "The film's valence edge less the substrate's.", "conduction_offset_eV": "The film's conduction edge less the substrate's.", "work_of_separation_J_per_m2": "The energy to part the interface into two relaxed slabs, with the film still strained.", "shortest_distance_across_A": "The shortest distance between an atom of the substrate and one of the film.", "interface_dipole_eV": "How far joining raises the film's levels against the substrate's, from where a common vacuum level puts them."}, "search": ["the learned potential PET-MAD, with D3's dispersion, relaxed 32 placings, and has a work of separation of 1.19 J/m² for this one", "InGaZnO₄ ends, before relaxing and in one cell of its face, in InGaZnO₄, InGaZnO₄ at 1.7 Å", "Zn₂PN₃ ends, before relaxing and in one cell of its face, in Zn₂N₂, P₂N₂ at 1.5 Å, Zn₂N₂ at 3.0 Å"], "other_endings": [], "bonding": "shortest distance across 2.01 Å (Zn–O, the film's atom first); contacts within 1.17 times their covalent radii and 0.7 Å of both atoms' shortest: Zn–O 6.1 per nm² at 2.01–2.12 Å, N–Ga 1.0 per nm² at 2.02 Å, N–In 2.0 per nm² at 2.16–2.33 Å, N–Zn 2.0 per nm² at 2.24–2.26 Å, Zn–Zn 1.0 per nm² at 2.62 Å, Zn–Ga 1.0 per nm² at 2.68 Å, Zn–In 2.0 per nm² at 2.74–2.92 Å", "structure": {"cell_A": [[-3.822, 8.574, 0.0], [-11.466, 0.0, 0.0], [0.0, 0.0, 50.4]], "symbols": "Zn In Ga O O O O Zn In Ga O O O O Zn In Ga O O O O Zn In Ga O O O O Zn In Ga O O O O Zn In Ga O O O O Zn In Ga O O O O Zn In Ga O O O O Zn In Ga O O O O Zn In Ga O O O O Zn In Ga O O O O Zn In Ga O O O O Zn In Ga O O O O Zn In Ga O O O O Zn In Ga O O O O Zn In Ga O O O O Zn In Ga O O O O Zn In Ga O O O O Zn In Ga O O O O Zn In Ga O O O O Zn In Ga O O O O Zn In Ga O O O O Zn Zn N N P P N N N N Zn Zn Zn Zn N N P P N N N N Zn Zn Zn Zn N N P P N N N N Zn Zn Zn Zn N N P P N N N N Zn Zn Zn Zn N N P P N N N N Zn Zn Zn Zn N N P P N N N N Zn Zn Zn Zn N N P P N N N N Zn Zn Zn Zn N N P P N N N N Zn Zn Zn Zn N N P P N N N N Zn Zn Zn Zn N N P P N N N N Zn Zn Zn Zn N N P P N N N N Zn Zn Zn Zn N N P P N N N N Zn Zn Zn Zn N N P P N N N N Zn Zn Zn Zn N N P P N N N N Zn Zn Zn Zn N N P P N N N N Zn Zn Zn Zn N N P P N N N N Zn Zn", "substrate_atoms": 154, "positions_from_the_learned_potential_A": [[-11.1, 0.28, 7.58], [-3.8, 3.44, 7.46], [-13.57, 6.02, 7.48], [-3.95, 5.73, 7.35], [-13.36, 7.83, 7.24], [-13.31, 4.18, 7.21], [-11.15, 2.14, 7.32], [-6.64, 8.57, 8.86], [-12.4, 3.05, 8.88], [-10.54, 6.09, 8.96], [-12.43, 6.1, 9.02], [-10.44, 8.07, 8.85], [-4.85, 4.14, 9.19], [-2.82, 2.0, 8.88], [-15.27, 8.55, 10.63], [-3.82, 2.96, 10.63], [-13.38, 6.05, 10.64], [-3.82, 6.18, 10.62], [-13.33, 8.07, 10.57], [-1.95, 4.1, 10.6], [-11.49, 1.94, 10.61], [-2.87, 0.01, 12.26], [-12.42, 3.03, 12.26], [-10.51, 6.06, 12.26], [-12.42, 6.07, 12.26], [-10.51, 8.02, 12.26], [-4.78, 4.11, 12.26], [-2.87, 1.97, 12.26], [-11.47, 0.01, 13.92], [-3.82, 3.03, 13.92], [-13.38, 6.06, 13.92], [-3.82, 6.07, 13.92], [-13.38, 8.02, 13.92], [-1.91, 4.11, 13.92], [-11.47, 1.97, 13.92], [-2.87, 0.01, 15.57], [-12.42, 3.03, 15.57], [-10.51, 6.06, 15.57], [-12.42, 6.07, 15.57], [-10.51, 8.02, 15.57], [-4.78, 4.11, 15.57], [-2.87, 1.97, 15.57], [-11.47, 0.01, 17.23], [-3.82, 3.03, 17.23], [-13.38, 6.06, 17.23], [-3.82, 6.07, 17.23], [-13.38, 8.02, 17.23], [-1.91, 4.11, 17.23], [-11.47, 1.97, 17.23], [-2.87, 0.01, 18.88], [-12.42, 3.03, 18.88], [-10.51, 6.06, 18.88], [-12.42, 6.07, 18.88], [-10.51, 8.02, 18.88], [-4.78, 4.11, 18.88], [-2.87, 1.97, 18.88], [-3.81, 8.53, 20.56], [-3.83, 3.0, 20.48], [-13.4, 6.08, 20.55], [-3.85, 6.09, 20.59], [-13.35, 8.05, 20.61], [-1.93, 4.12, 20.5], [-11.42, 1.96, 20.52], [-6.52, 8.55, 22.02], [-12.34, 3.16, 22.1], [-10.66, 6.19, 22.15], [-12.54, 5.95, 22.27], [-10.67, 8.12, 22.17], [-4.78, 3.97, 22.14], [-2.71, 1.93, 22.07], [-11.43, 0.33, 23.83], [-3.66, 2.83, 23.68], [-13.6, 5.79, 23.95], [-3.98, 5.47, 23.98], [-13.68, 7.74, 23.84], [-1.76, 3.88, 23.94], [-11.14, 2.18, 23.53], [-5.37, 0.28, 7.58], [-9.53, 3.44, 7.46], [-7.84, 6.02, 7.48], [-9.68, 5.73, 7.35], [-7.63, 7.83, 7.24], [-7.58, 4.18, 7.21], [-5.42, 2.14, 7.32], [-12.37, 8.57, 8.86], [-6.66, 3.05, 8.88], [-4.81, 6.09, 8.96], [-6.7, 6.1, 9.02], [-4.71, 8.07, 8.85], [-10.59, 4.14, 9.19], [-8.55, 2.0, 8.88], [-9.53, 8.55, 10.63], [-9.55, 2.96, 10.63], [-7.65, 6.05, 10.64], [-9.55, 6.18, 10.62], [-7.6, 8.07, 10.57], [-7.68, 4.1, 10.6], [-5.75, 1.94, 10.61], [-8.6, 0.01, 12.26], [-6.69, 3.03, 12.26], [-4.78, 6.06, 12.26], [-6.69, 6.07, 12.26], [-4.78, 8.02, 12.26], [-10.51, 4.11, 12.26], [-8.6, 1.97, 12.26], [-5.73, 0.01, 13.92], [-9.55, 3.03, 13.92], [-7.64, 6.06, 13.92], [-9.55, 6.07, 13.92], [-7.64, 8.02, 13.92], [-7.64, 4.11, 13.92], [-5.73, 1.97, 13.92], [-8.6, 0.01, 15.57], [-6.69, 3.03, 15.57], [-4.78, 6.06, 15.57], [-6.69, 6.07, 15.57], [-4.78, 8.02, 15.57], [-10.51, 4.11, 15.57], [-8.6, 1.97, 15.57], [-5.73, 0.01, 17.23], [-9.55, 3.03, 17.23], [-7.64, 6.06, 17.23], [-9.55, 6.07, 17.23], [-7.64, 8.02, 17.23], [-7.64, 4.11, 17.23], [-5.73, 1.97, 17.23], [-8.6, 0.01, 18.88], [-6.69, 3.03, 18.88], [-4.78, 6.06, 18.88], [-6.69, 6.07, 18.88], [-4.78, 8.02, 18.88], [-10.51, 4.11, 18.88], [-8.6, 1.97, 18.88], [-9.57, 8.57, 20.52], [-9.53, 3.01, 20.53], [-7.66, 6.03, 20.47], [-9.56, 6.18, 20.54], [-7.65, 8.03, 20.52], [-7.65, 4.07, 20.58], [-5.75, 1.95, 20.52], [-8.75, 0.05, 22.38], [-6.64, 2.93, 22.25], [-4.75, 5.95, 22.3], [-6.64, 6.06, 22.05], [-4.67, 7.95, 22.35], [-10.44, 4.29, 22.08], [-8.57, 2.08, 22.41], [-9.49, 8.42, 23.8], [-9.53, 3.51, 23.8], [-7.83, 6.26, 23.47], [-9.75, 6.33, 23.83], [-7.43, 8.04, 23.7], [-7.67, 4.5, 23.96], [-5.56, 1.8, 23.75], [-0.38, 0.72, 43.18], [-4.7, 6.5, 43.18], [-14.64, 7.67, 43.19], [-2.27, 0.36, 43.19], [-6.56, 8.33, 41.78], [-13.87, 7.62, 41.78], [-6.07, 6.72, 41.75], [-11.1, 1.89, 41.75], [-2.24, 0.41, 40.4], [-14.69, 7.69, 40.39], [-4.81, 6.55, 40.12], [-11.81, 0.84, 40.13], [-6.56, 8.35, 38.58], [-13.89, 7.63, 38.57], [-5.62, 6.63, 38.32], [-11.32, 1.48, 38.31], [-11.83, 0.83, 36.95], [-4.8, 6.56, 36.95], [-3.69, 7.8, 36.95], [-2.03, 0.84, 36.95], [-11.32, 1.48, 35.58], [-5.62, 6.63, 35.57], [-13.88, 7.63, 35.33], [-6.56, 8.35, 35.33], [-11.81, 0.85, 33.75], [-4.81, 6.56, 33.75], [-14.7, 7.7, 33.5], [-2.25, 0.41, 33.5], [-6.58, 8.33, 32.13], [-13.87, 7.64, 32.13], [-6.08, 6.73, 32.13], [-11.11, 1.91, 32.13], [-2.27, 0.43, 30.76], [-14.71, 7.7, 30.78], [-4.81, 6.55, 30.52], [-11.83, 0.85, 30.5], [-6.54, 8.37, 28.9], [-13.94, 7.58, 28.94], [-5.6, 6.63, 28.73], [-11.4, 1.49, 28.67], [-0.43, 0.81, 27.3], [-4.83, 6.57, 27.31], [-3.71, 7.8, 27.32], [-2.1, 0.83, 27.22], [-11.36, 1.36, 25.9], [-5.74, 6.57, 26.0], [-13.7, 7.77, 25.86], [-6.75, 8.21, 25.66], [-2.29, 5.01, 43.18], [-2.79, 2.21, 43.18], [-12.73, 3.39, 43.19], [-4.18, 4.65, 43.19], [-4.65, 4.04, 41.78], [-11.96, 3.33, 41.78], [-4.16, 2.43, 41.75], [-13.01, 6.18, 41.75], [-4.16, 4.7, 40.4], [-12.78, 3.4, 40.39], [-2.9, 2.26, 40.12], [-13.72, 5.12, 40.13], [-4.65, 4.07, 38.58], [-11.98, 3.34, 38.57], [-3.71, 2.34, 38.32], [-13.24, 5.77, 38.31], [-13.74, 5.11, 36.95], [-2.89, 2.28, 36.95], [-1.78, 3.51, 36.95], [-3.94, 5.12, 36.95], [-13.24, 5.77, 35.58], [-3.71, 2.34, 35.57], [-11.97, 3.34, 35.33], [-4.65, 4.06, 35.33], [-13.72, 5.13, 33.75], [-2.9, 2.27, 33.75], [-12.78, 3.42, 33.5], [-4.16, 4.7, 33.5], [-4.66, 4.04, 32.13], [-11.96, 3.35, 32.13], [-4.17, 2.44, 32.13], [-13.02, 6.19, 32.13], [-4.14, 4.7, 30.77], [-12.78, 3.41, 30.76], [-2.91, 2.29, 30.47], [-13.72, 5.13, 30.49], [-4.62, 4.11, 28.9], [-12.02, 3.36, 28.87], [-3.69, 2.39, 28.61], [-13.22, 5.76, 28.66], [-13.67, 5.15, 27.24], [-2.89, 2.34, 27.2], [-1.73, 3.54, 27.2], [-3.87, 5.18, 27.28], [-13.07, 5.89, 25.91], [-3.72, 2.47, 25.84], [-12.09, 3.16, 25.42], [-4.68, 4.43, 25.62], [-8.98, 7.15, 43.18], [-9.48, 4.36, 43.18], [-7.95, 5.53, 43.19], [-10.87, 6.79, 43.19], [-11.34, 6.19, 41.78], [-7.19, 5.48, 41.78], [-10.85, 4.58, 41.75], [-8.23, 8.32, 41.75], [-10.84, 6.84, 40.4], [-8.0, 5.54, 40.39], [-9.59, 4.41, 40.12], [-8.94, 7.27, 40.13], [-11.34, 6.21, 38.58], [-7.2, 5.48, 38.57], [-10.4, 4.49, 38.32], [-8.46, 7.91, 38.31], [-8.96, 7.26, 36.95], [-9.57, 4.42, 36.95], [-8.47, 5.65, 36.95], [-10.63, 7.27, 36.95], [-8.46, 7.91, 35.58], [-10.4, 4.49, 35.57], [-7.19, 5.48, 35.33], [-11.34, 6.21, 35.33], [-8.95, 7.28, 33.75], [-9.58, 4.41, 33.75], [-8.01, 5.56, 33.5], [-10.85, 6.84, 33.5], [-11.35, 6.19, 32.13], [-7.19, 5.49, 32.13], [-10.86, 4.58, 32.13], [-8.24, 8.34, 32.13], [-10.86, 6.85, 30.77], [-8.04, 5.55, 30.79], [-9.61, 4.42, 30.48], [-8.96, 7.28, 30.53], [-11.34, 6.2, 28.95], [-7.25, 5.57, 28.94], [-10.42, 4.48, 28.64], [-8.43, 7.85, 28.72], [-9.0, 7.32, 27.31], [-9.57, 4.38, 27.28], [-8.5, 5.68, 27.22], [-10.66, 7.24, 27.38], [-8.66, 8.15, 26.01], [-10.36, 4.26, 25.85], [-7.15, 5.21, 25.83], [-11.06, 6.13, 25.66], [-7.07, 2.86, 43.18], [-7.57, 0.07, 43.18], [-6.04, 1.24, 43.19], [-8.96, 2.5, 43.19], [-9.43, 1.9, 41.78], [-5.28, 1.19, 41.78], [-8.94, 0.29, 41.75], [-6.32, 4.04, 41.75], [-8.93, 2.56, 40.4], [-6.09, 1.26, 40.39], [-7.68, 0.12, 40.12], [-7.03, 2.98, 40.13], [-9.43, 1.92, 38.58], [-5.29, 1.2, 38.57], [-8.48, 0.2, 38.32], [-6.55, 3.63, 38.31], [-7.05, 2.97, 36.95], [-7.66, 0.13, 36.95], [-6.56, 1.37, 36.95], [-8.72, 2.98, 36.95], [-6.55, 3.63, 35.58], [-8.48, 0.2, 35.57], [-5.28, 1.2, 35.33], [-9.42, 1.92, 35.33], [-7.04, 2.99, 33.75], [-7.67, 0.13, 33.75], [-6.1, 1.27, 33.5], [-8.94, 2.55, 33.5], [-9.44, 1.9, 32.13], [-5.27, 1.21, 32.13], [-8.94, 0.3, 32.13], [-6.33, 4.05, 32.13], [-8.95, 2.57, 30.77], [-6.1, 1.26, 30.77], [-7.69, 0.13, 30.5], [-7.04, 2.99, 30.55], [-9.48, 1.89, 28.99], [-5.18, 1.17, 29.01], [-8.55, 0.16, 28.73], [-6.55, 3.73, 28.84], [-6.97, 2.97, 27.5], [-7.64, 0.15, 27.4], [-6.55, 1.37, 27.61], [-8.66, 2.99, 27.44], [-6.37, 3.48, 26.14], [-8.29, 0.31, 25.96], [-5.48, 1.53, 25.8], [-9.49, 1.78, 26.11]], "relaxed_positions_A": [[-11.1, 0.28, 7.58], [-3.8, 3.44, 7.46], [-13.57, 6.02, 7.48], [-3.95, 5.73, 7.35], [-13.36, 7.83, 7.24], [-13.31, 4.18, 7.21], [-11.15, 2.14, 7.32], [-6.64, 8.57, 8.86], [-12.4, 3.05, 8.88], [-10.54, 6.09, 8.96], [-12.43, 6.1, 9.02], [-10.44, 8.07, 8.85], [-4.85, 4.14, 9.19], [-2.82, 2.0, 8.88], [-15.27, 8.55, 10.63], [-3.82, 2.96, 10.63], [-13.38, 6.05, 10.64], [-3.82, 6.18, 10.62], [-13.33, 8.07, 10.57], [-1.95, 4.1, 10.6], [-11.49, 1.94, 10.61], [-2.87, 0.01, 12.26], [-12.42, 3.03, 12.26], [-10.51, 6.06, 12.26], [-12.42, 6.07, 12.26], [-10.51, 8.02, 12.26], [-4.78, 4.11, 12.26], [-2.87, 1.97, 12.26], [-11.47, 0.01, 13.92], [-3.82, 3.03, 13.92], [-13.38, 6.06, 13.92], [-3.82, 6.07, 13.92], [-13.38, 8.02, 13.92], [-1.91, 4.11, 13.92], [-11.47, 1.97, 13.92], [-2.87, 0.01, 15.57], [-12.42, 3.03, 15.57], [-10.51, 6.06, 15.57], [-12.42, 6.07, 15.57], [-10.51, 8.02, 15.57], [-4.78, 4.11, 15.57], [-2.87, 1.97, 15.57], [-11.47, 0.01, 17.23], [-3.82, 3.03, 17.23], [-13.38, 6.06, 17.23], [-3.82, 6.07, 17.23], [-13.38, 8.02, 17.23], [-1.91, 4.11, 17.23], [-11.47, 1.97, 17.23], [-2.87, 0.01, 18.88], [-12.42, 3.03, 18.88], [-10.51, 6.06, 18.88], [-12.42, 6.07, 18.88], [-10.51, 8.02, 18.88], [-4.78, 4.11, 18.88], [-2.87, 1.97, 18.88], [-3.8, 8.54, 20.58], [-3.83, 2.99, 20.49], [-13.4, 6.08, 20.57], [-3.84, 6.09, 20.58], [-13.34, 8.04, 20.61], [-1.93, 4.12, 20.5], [-11.43, 1.95, 20.5], [-6.5, 8.54, 22.02], [-12.33, 3.14, 22.11], [-10.65, 6.19, 22.12], [-12.54, 5.95, 22.28], [-10.67, 8.11, 22.19], [-4.76, 3.95, 22.15], [-2.69, 1.92, 22.06], [-11.44, 0.36, 23.87], [-3.66, 2.78, 23.69], [-13.62, 5.78, 23.96], [-4.0, 5.48, 23.99], [-13.69, 7.74, 23.84], [-1.78, 3.88, 23.93], [-11.11, 2.21, 23.53], [-5.37, 0.28, 7.58], [-9.53, 3.44, 7.46], [-7.84, 6.02, 7.48], [-9.68, 5.73, 7.35], [-7.63, 7.83, 7.24], [-7.58, 4.18, 7.21], [-5.42, 2.14, 7.32], [-12.37, 8.57, 8.86], [-6.66, 3.05, 8.88], [-4.81, 6.09, 8.96], [-6.7, 6.1, 9.02], [-4.71, 8.07, 8.85], [-10.59, 4.14, 9.19], [-8.55, 2.0, 8.88], [-9.53, 8.55, 10.63], [-9.55, 2.96, 10.63], [-7.65, 6.05, 10.64], [-9.55, 6.18, 10.62], [-7.6, 8.07, 10.57], [-7.68, 4.1, 10.6], [-5.75, 1.94, 10.61], [-8.6, 0.01, 12.26], [-6.69, 3.03, 12.26], [-4.78, 6.06, 12.26], [-6.69, 6.07, 12.26], [-4.78, 8.02, 12.26], [-10.51, 4.11, 12.26], [-8.6, 1.97, 12.26], [-5.73, 0.01, 13.92], [-9.55, 3.03, 13.92], [-7.64, 6.06, 13.92], [-9.55, 6.07, 13.92], [-7.64, 8.02, 13.92], [-7.64, 4.11, 13.92], [-5.73, 1.97, 13.92], [-8.6, 0.01, 15.57], [-6.69, 3.03, 15.57], [-4.78, 6.06, 15.57], [-6.69, 6.07, 15.57], [-4.78, 8.02, 15.57], [-10.51, 4.11, 15.57], [-8.6, 1.97, 15.57], [-5.73, 0.01, 17.23], [-9.55, 3.03, 17.23], [-7.64, 6.06, 17.23], [-9.55, 6.07, 17.23], [-7.64, 8.02, 17.23], [-7.64, 4.11, 17.23], [-5.73, 1.97, 17.23], [-8.6, 0.01, 18.88], [-6.69, 3.03, 18.88], [-4.78, 6.06, 18.88], [-6.69, 6.07, 18.88], [-4.78, 8.02, 18.88], [-10.51, 4.11, 18.88], [-8.6, 1.97, 18.88], [-9.58, 8.58, 20.54], [-9.52, 2.99, 20.55], [-7.66, 6.02, 20.46], [-9.55, 6.19, 20.51], [-7.65, 8.03, 20.52], [-7.65, 4.08, 20.56], [-5.75, 1.95, 20.51], [-8.75, 0.07, 22.41], [-6.64, 2.93, 22.28], [-4.72, 5.95, 22.3], [-6.58, 6.07, 21.99], [-4.64, 7.96, 22.36], [-10.47, 4.28, 22.02], [-8.57, 2.09, 22.39], [-9.47, 8.36, 23.85], [-9.54, 3.61, 23.79], [-7.75, 6.24, 23.43], [-9.62, 6.25, 23.7], [-7.38, 8.02, 23.71], [-7.6, 4.46, 23.91], [-5.56, 1.75, 23.74], [-0.42, 0.73, 43.2], [-4.74, 6.51, 43.2], [-14.68, 7.68, 43.21], [-2.31, 0.37, 43.21], [-6.6, 8.34, 41.8], [-13.92, 7.63, 41.8], [-6.11, 6.73, 41.76], [-11.14, 1.9, 41.77], [-2.29, 0.42, 40.41], [-14.73, 7.7, 40.41], [-4.85, 6.56, 40.14], [-11.85, 0.85, 40.14], [-6.6, 8.36, 38.59], [-13.93, 7.64, 38.59], [-5.66, 6.64, 38.33], [-11.37, 1.49, 38.33], [-11.87, 0.84, 36.96], [-4.84, 6.57, 36.96], [-3.73, 7.81, 36.96], [-2.08, 0.84, 36.96], [-11.37, 1.49, 35.59], [-5.66, 6.64, 35.59], [-13.93, 7.64, 35.35], [-6.6, 8.36, 35.35], [-11.86, 0.86, 33.77], [-4.85, 6.57, 33.76], [-14.74, 7.71, 33.52], [-2.29, 0.42, 33.52], [-6.62, 8.34, 32.15], [-13.92, 7.65, 32.15], [-6.12, 6.74, 32.15], [-11.15, 1.92, 32.15], [-2.31, 0.43, 30.77], [-14.75, 7.71, 30.78], [-4.85, 6.55, 30.55], [-11.87, 0.86, 30.52], [-6.58, 8.37, 28.92], [-13.97, 7.59, 28.96], [-5.63, 6.63, 28.74], [-11.44, 1.49, 28.66], [-0.48, 0.8, 27.3], [-4.87, 6.56, 27.32], [-3.76, 7.79, 27.32], [-2.14, 0.83, 27.23], [-11.41, 1.35, 25.88], [-5.77, 6.58, 26.0], [-13.75, 7.76, 25.87], [-6.79, 8.21, 25.68], [-2.33, 5.02, 43.2], [-2.83, 2.22, 43.2], [-12.77, 3.39, 43.21], [-4.22, 4.66, 43.21], [-4.69, 4.05, 41.8], [-12.01, 3.34, 41.8], [-4.2, 2.44, 41.76], [-13.05, 6.19, 41.77], [-4.2, 4.71, 40.41], [-12.82, 3.41, 40.41], [-2.94, 2.27, 40.14], [-13.76, 5.13, 40.14], [-4.69, 4.08, 38.59], [-12.02, 3.35, 38.59], [-3.75, 2.35, 38.33], [-13.28, 5.78, 38.33], [-13.78, 5.12, 36.96], [-2.93, 2.29, 36.96], [-1.82, 3.52, 36.96], [-3.99, 5.13, 36.96], [-13.28, 5.78, 35.59], [-3.75, 2.35, 35.59], [-12.01, 3.35, 35.35], [-4.69, 4.07, 35.35], [-13.77, 5.14, 33.77], [-2.94, 2.28, 33.76], [-12.83, 3.43, 33.52], [-4.2, 4.71, 33.52], [-4.71, 4.05, 32.15], [-12.01, 3.36, 32.15], [-4.21, 2.45, 32.15], [-13.06, 6.2, 32.15], [-4.19, 4.7, 30.78], [-12.81, 3.42, 30.76], [-2.94, 2.29, 30.49], [-13.76, 5.13, 30.52], [-4.67, 4.09, 28.93], [-12.05, 3.35, 28.89], [-3.72, 2.39, 28.62], [-13.26, 5.76, 28.67], [-13.73, 5.14, 27.27], [-2.92, 2.33, 27.21], [-1.77, 3.54, 27.21], [-3.93, 5.17, 27.3], [-13.16, 5.88, 25.92], [-3.74, 2.46, 25.83], [-12.1, 3.17, 25.43], [-4.7, 4.4, 25.63], [-9.02, 7.16, 43.2], [-9.52, 4.36, 43.2], [-7.99, 5.54, 43.21], [-10.91, 6.8, 43.21], [-11.38, 6.2, 41.8], [-7.23, 5.49, 41.8], [-10.89, 4.59, 41.76], [-8.27, 8.33, 41.77], [-10.89, 6.85, 40.41], [-8.04, 5.55, 40.41], [-9.63, 4.42, 40.14], [-8.98, 7.28, 40.14], [-11.38, 6.22, 38.59], [-7.24, 5.49, 38.59], [-10.44, 4.5, 38.33], [-8.5, 7.92, 38.33], [-9.01, 7.27, 36.96], [-9.62, 4.43, 36.96], [-8.51, 5.66, 36.96], [-10.67, 7.27, 36.96], [-8.5, 7.92, 35.59], [-10.44, 4.5, 35.59], [-7.24, 5.49, 35.35], [-11.38, 6.22, 35.35], [-8.99, 7.29, 33.77], [-9.63, 4.42, 33.76], [-8.05, 5.57, 33.52], [-10.89, 6.85, 33.52], [-11.39, 6.2, 32.15], [-7.23, 5.5, 32.15], [-10.9, 4.59, 32.15], [-8.29, 8.35, 32.15], [-10.89, 6.85, 30.78], [-8.07, 5.57, 30.79], [-9.64, 4.42, 30.5], [-8.99, 7.29, 30.54], [-11.38, 6.19, 28.99], [-7.28, 5.57, 28.95], [-10.45, 4.48, 28.65], [-8.47, 7.87, 28.71], [-9.04, 7.32, 27.3], [-9.6, 4.39, 27.29], [-8.54, 5.68, 27.23], [-10.7, 7.25, 27.42], [-8.73, 8.13, 25.97], [-10.39, 4.29, 25.84], [-7.17, 5.21, 25.85], [-11.2, 6.1, 25.84], [-7.11, 2.87, 43.2], [-7.61, 0.08, 43.2], [-6.08, 1.25, 43.21], [-9.0, 2.51, 43.21], [-9.47, 1.91, 41.8], [-5.32, 1.2, 41.8], [-8.98, 0.3, 41.76], [-6.36, 4.05, 41.77], [-8.98, 2.57, 40.41], [-6.13, 1.27, 40.41], [-7.72, 0.13, 40.14], [-7.07, 2.99, 40.14], [-9.47, 1.93, 38.59], [-5.33, 1.21, 38.59], [-8.53, 0.21, 38.33], [-6.59, 3.64, 38.33], [-7.09, 2.98, 36.96], [-7.71, 0.14, 36.96], [-6.6, 1.38, 36.96], [-8.76, 2.99, 36.96], [-6.59, 3.64, 35.59], [-8.53, 0.21, 35.59], [-5.33, 1.21, 35.35], [-9.47, 1.93, 35.35], [-7.08, 3.0, 33.77], [-7.71, 0.14, 33.76], [-6.14, 1.28, 33.52], [-8.98, 2.56, 33.52], [-9.48, 1.91, 32.15], [-5.32, 1.22, 32.15], [-8.99, 0.3, 32.15], [-6.37, 4.06, 32.15], [-9.0, 2.57, 30.78], [-6.14, 1.26, 30.78], [-7.73, 0.13, 30.53], [-7.09, 2.99, 30.57], [-9.52, 1.9, 29.0], [-5.22, 1.17, 29.02], [-8.59, 0.17, 28.75], [-6.6, 3.72, 28.84], [-7.02, 2.97, 27.5], [-7.68, 0.16, 27.42], [-6.59, 1.37, 27.61], [-8.7, 2.99, 27.42], [-6.39, 3.48, 26.14], [-8.34, 0.29, 25.97], [-5.51, 1.53, 25.81], [-9.52, 1.78, 26.07]], "largest_force_eV_per_A": 0.053}, "run_times": ["structure search with the learned potential PET-MAD and D3 (346 atoms): 1,502 s on 16 vCPUs (AMD EPYC).", "r²SCAN+rVV10 potentials and edges of a bulk crystal in our DFT code, 2 runs (7 to 12 atoms): 5 to 7 s each on 16 vCPUs (AMD EPYC).", "HSE06 band edges of a bulk crystal in our DFT code, 2 runs (7 to 12 atoms): 9 to 10 s each on 16 vCPUs (AMD EPYC).", "r²SCAN+rVV10 relaxation of a slab in our DFT code, 3 runs (154 to 346 atoms): 164 to 1,452 s each on 16 vCPUs (AMD EPYC, Intel Xeon).", "r²SCAN+rVV10 single point of a slab in our DFT code (346 atoms): 271 s on 60 vCPUs (Intel Xeon).", "r²SCAN+rVV10 single point of a slab in our DFT code, 2 runs (154 to 192 atoms): 103 to 111 s each on 16 vCPUs (AMD EPYC)."]}